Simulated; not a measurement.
{"material": "Cmcm V₂B₃(010) on P6₃mc CdSe(10-10)", "family": "metals on semiconductors and insulators", "design": {"substrate": "CdSe", "film": "V2B3", "fit": 1}, "method": "One abrupt interface between two stoichiometric slabs in vacuum, at 0 K, with the film strained to the substrate. Indices are on the axes of each space group's standard setting. Each crystal was relaxed beforehand in r²SCAN+rVV10 in VASP. The learned potential PET-MAD ranked its faces and endings, and with D3 chose the arrangement, and but for magnetic metals and some other magnets set the film's thinning and inner displacements and each slab's far face, which DFT holds as they are. r²SCAN+rVV10 in our DFT code (PAW, 480 eV, dipole correction) relaxed up to 6 Å on each side of the interface, and the same atoms of each slab alone, for up to three pairs of endings. The values are those of the pair with the highest work of separation less the cost of its two cuts, which is the potential's less what the bare slabs gain in DFT. Band edges are those of the unstrained bulk crystals in HSE06, plus any spin–orbit shift from r²SCAN in VASP, lined up by the atoms' potentials in each slab's middle, and followed to the interface along any field there.", "check_against_measurements": {"summary": "The barriers were compared with published measurements on 249 pairs, whatever face was measured and with a pair's two barriers related by its measured gap, and were 0.45 eV off for electrons and 0.53 for holes (root mean square), with the largest misses on wide gaps. Their differences between two substrates under one metal beat predicting none, though for electrons only narrowly without the gaps of over 5 eV, but those between two metals on one substrate didn't: they were 0.44 eV off against 0.38, though 70% of those measured at 0.2 eV or more had the right sign. The works were compared with those of 62 pairs, mostly from liquid drops on ceramics or glass and then raised by 28% (the median by which the solid metals' calculated surface energies exceed their liquids' measured surface tensions), and were 0.76 J/m² too high on average, most of all on nitrides, SiC and diamond, and their differences were worse than predicting none (1.04 against 0.54 J/m²). The dipole is unchecked. Where two metals' barriers were calculated to differ by 0.65 eV or more, the measured difference was typically a third of that, so a ranking of metals is the calculation's, and may not hold in real contacts. The 25 electron barriers that were calculated at 0.6 eV or less, with 1.5 eV or more for holes, were 0.5 eV too low on average. About a fifth of the library was added after this comparison: most of its magnets, ordered alloys and semimetals, every crystal of over 24 atoms, and those with Pr, Nd or a noble gas. Eleven electron barriers with those metals, seven of them Cr's, were then 0.77 eV off, or 0.43 without Cr on BN, which was 2.2 eV too low. Three more were stopped unfinished.", "properties": {"electron barrier": {"bar": "missed, with an error in a change of substrate of 0.63 eV, against a bar of 0.40 and 1.31 for predicting no change", "least_change_taken_as_resolved": "0.65 eV"}, "hole barrier": {"bar": "missed, with an error in a change of substrate of 0.80 eV, against a bar of 0.40 and 1.71 for predicting no change", "least_change_taken_as_resolved": "0.8 eV"}}, "failed": {"a barrier's change between two metals on one substrate": "an error of 0.44 eV, against a bar of 0.40 and 0.38 for predicting no change", "work of separation": "an error in a change of 1.04 J/m², against a bar of 0.45 and 0.54 for predicting no change"}}, "known_limit": "Against measurements of liquid metals on crystals with a gap, this method's works of separation did worse than predicting no change. They are those of ideal, clean faces, and can be many times the measured ones, above all on diamond, SiC and nitrides.", "warnings": ["Nothing tests how far the two crystals would react in time, or whether this interface could be grown. Other faces, endings or oxygen contents can give very different values."], "caution": "Some of these results are doubtful; see the notes after them.", "substrate": {"formula": "CdSe", "space_group": "P6_3mc", "lattice_lengths_A": [4.328, 4.328, 7.049], "face": "(10-10)", "cells_in_the_ending": 1, "outer_planes_before_relaxing": "CdSe, CdSe at 1.2 Å", "on_the_relaxed_bare_face": "each element's outermost atom lies at a depth of 0.0 Å for Se and 0.8 Å for Cd", "hse06_gap_eV": 1.46, "r2scan_rvv10_gap_without_spin_orbit_coupling_eV": 1.08, "spin_orbit_coupling_included": true, "bare_ionisation_energy_eV": 6.23, "bare_electron_affinity_eV": 4.77}, "film": {"formula": "V2B3", "space_group": "Cmcm", "lattice_lengths_A": [3.02, 18.328, 2.968], "face": "(010)", "cells_in_the_ending": 1, "outer_planes_before_relaxing": "V, B at 0.7 Å, B at 1.6 Å, V at 2.5 Å", "on_the_relaxed_bare_face": "each element's outermost atom lies at a depth of 0.0 Å for V and 0.6 Å for B", "note": "The lattice lengths are the unstrained crystal's, and the bare levels the strained film's.", "bare_work_function_eV": 4.08}, "fit": "10 cells of V₂B₃(010) on 3 of CdSe(10-10), with [101] along [1-210], in 91.5 Å² and 272 atoms; the film is strained by +2.5% and −0.4% in the plane and −0.2% along its normal", "values": {"electron_barrier_eV": -0.16, "hole_barrier_eV": 1.62, "work_of_separation_J_per_m2": 1.63, "shortest_distance_across_A": 2.42, "interface_dipole_eV": -0.53}, "standard_errors": {"electron_barrier_eV": 0.2, "hole_barrier_eV": 0.2, "interface_dipole_eV": 0.2}, "definitions": {"electron_barrier_eV": "The substrate's conduction edge less the Fermi level.", "hole_barrier_eV": "The Fermi level less the substrate's valence edge.", "work_of_separation_J_per_m2": "The energy to part the interface into two relaxed slabs, with the film still strained.", "shortest_distance_across_A": "The shortest distance between an atom of the substrate and one of the film.", "interface_dipole_eV": "How far joining raises the film's levels against the substrate's, from where a common vacuum level puts them.", "standard_errors": "Rough allowances for tied endings, a field in a slab, charge in r²SCAN's bands or a semimetal's gap on the k-mesh. They aren't statistical, and leave out the method's own error."}, "search": ["the learned potential PET-MAD, with D3's dispersion, relaxed 32 placings, and has a work of separation of 1.82 J/m² for this one", "CdSe ends, before relaxing and in one cell of its face, in CdSe, CdSe at 1.2 Å", "V₂B₃ ends, before relaxing and in one cell of its face, in V, B at 0.7 Å, B at 1.6 Å, V at 2.5 Å"], "other_endings": [], "bonding": "shortest distance across 2.42 Å (V–Se, the film's atom first); contacts within 1.17 times their covalent radii and 0.7 Å of both atoms' shortest: V–Se 8.7 per nm² at 2.42–2.88 Å, B–Cd 3.3 per nm² at 2.60–2.65 Å, V–Cd 14.2 per nm² at 2.80–3.13 Å", "structure": {"cell_A": [[4.328, 0.0, 0.0], [0.0, 21.146, 0.0], [0.0, 0.0, 51.84]], "symbols": "Cd Se Cd Se Cd Se Cd Se Cd Se Cd Se Cd Se Cd Se Cd Se Cd Se Cd Se Cd Se Cd Se Cd Se Cd Se Cd Se Cd Se Cd Se Cd Se Cd Se Cd Se Cd Se Cd Se Cd Se Cd Se Cd Se Cd Se Cd Se Cd Se Cd Se Cd Se Cd Se Cd Se Cd Se Cd Se Cd Se V B B V B B V B B V V B B V B B V B B V V B B V B B V B B V V B B V B B V B B V V B B V B B V B B V V B B V B B V B B V V B B V B B V B B V V B B V B B V B B V V B B V B B V B B V V B B V B B V B B V V B B V B B V B B V V B B V B B V B B V V B B V B B V B B V V B B V B B V B B V V B B V B B V B B V V B B V B B V B B V V B B V B B V B B V V B B V B B V B B V V B B V B B V B B V V B B V B B V B B V", "substrate_atoms": 72, "positions_from_the_learned_potential_A": [[2.17, 6.54, 7.45], [2.16, 4.15, 6.61], [0.0, 3.52, 7.96], [0.0, 0.8, 8.08], [0.0, 7.0, 10.6], [4.33, 4.35, 10.51], [2.16, 3.52, 11.79], [2.16, 0.87, 11.79], [2.16, 7.05, 14.29], [2.16, 4.39, 14.29], [0.0, 3.52, 15.54], [0.0, 0.87, 15.54], [4.33, 7.05, 18.04], [4.33, 4.39, 18.04], [2.16, 3.52, 19.29], [2.16, 0.87, 19.29], [2.16, 7.05, 21.78], [2.16, 4.39, 21.78], [0.01, 3.51, 22.98], [4.3, 0.86, 23.11], [0.0, 7.12, 25.69], [3.68, 4.48, 25.4], [1.48, 4.82, 26.88], [1.61, 0.78, 27.0], [2.17, 13.58, 7.45], [2.16, 11.2, 6.61], [0.0, 10.57, 7.96], [0.0, 7.85, 8.08], [0.0, 14.05, 10.6], [4.33, 11.4, 10.51], [2.16, 10.57, 11.79], [2.16, 7.92, 11.79], [2.16, 14.1, 14.29], [2.16, 11.44, 14.29], [0.0, 10.57, 15.54], [0.0, 7.92, 15.54], [4.33, 14.1, 18.04], [4.33, 11.44, 18.04], [2.16, 10.57, 19.29], [2.16, 7.92, 19.29], [2.16, 14.1, 21.78], [2.16, 11.44, 21.78], [4.32, 10.45, 22.93], [0.02, 7.84, 23.11], [0.4, 13.98, 25.37], [0.89, 11.42, 25.31], [3.16, 11.29, 26.84], [2.29, 8.39, 26.64], [2.17, 20.63, 7.45], [2.16, 18.25, 6.61], [0.0, 17.62, 7.96], [0.0, 14.9, 8.08], [0.0, 21.1, 10.6], [4.33, 18.45, 10.51], [2.16, 17.62, 11.79], [2.16, 14.97, 11.79], [2.16, 21.14, 14.29], [2.16, 18.49, 14.29], [0.0, 17.62, 15.54], [0.0, 14.97, 15.54], [4.33, 21.14, 18.04], [4.33, 18.49, 18.04], [2.16, 17.62, 19.29], [2.16, 14.97, 19.29], [2.16, 21.14, 21.78], [2.16, 18.49, 21.78], [0.01, 17.63, 23.01], [0.01, 15.0, 23.01], [3.75, 21.11, 25.49], [3.63, 18.47, 25.48], [1.42, 17.7, 26.84], [2.51, 14.83, 26.65], [1.3, 17.68, 45.23], [1.3, 19.79, 44.72], [2.38, 16.62, 43.76], [2.38, 18.73, 42.86], [2.38, 16.62, 42.03], [1.3, 19.79, 41.18], [1.3, 17.68, 40.32], [3.46, 17.68, 39.46], [2.38, 16.62, 38.52], [2.38, 18.73, 37.86], [2.38, 16.62, 36.21], [2.38, 18.73, 35.55], [1.3, 17.68, 34.62], [3.46, 17.68, 33.75], [1.3, 17.68, 32.9], [2.39, 18.73, 32.05], [0.23, 18.74, 31.2], [2.41, 18.75, 30.3], [1.34, 17.71, 29.4], [1.34, 19.9, 28.8], [1.3, 0.76, 45.23], [1.3, 2.87, 44.72], [2.38, 20.85, 43.76], [2.38, 1.82, 42.86], [2.38, 20.85, 42.03], [1.3, 2.87, 41.18], [1.3, 0.76, 40.32], [3.46, 0.76, 39.46], [2.38, 20.85, 38.52], [2.38, 1.82, 37.86], [2.38, 20.85, 36.21], [2.38, 1.82, 35.55], [1.3, 0.76, 34.62], [3.46, 0.76, 33.75], [1.3, 0.76, 32.91], [2.4, 1.82, 32.08], [0.23, 1.81, 31.23], [2.43, 1.81, 30.36], [1.31, 0.75, 29.6], [1.32, 2.75, 28.81], [3.46, 19.79, 45.23], [3.46, 0.76, 44.72], [0.22, 18.74, 43.76], [0.22, 20.85, 42.86], [0.22, 18.73, 42.03], [3.46, 0.76, 41.18], [3.46, 19.79, 40.32], [1.3, 19.79, 39.46], [0.22, 18.73, 38.52], [0.21, 20.85, 37.86], [0.22, 18.73, 36.21], [0.22, 20.85, 35.55], [3.46, 19.79, 34.62], [1.3, 19.79, 33.75], [3.47, 19.78, 32.91], [0.22, 20.84, 32.08], [2.4, 20.85, 31.23], [0.22, 20.83, 30.36], [3.5, 19.8, 29.38], [3.49, 0.75, 28.79], [1.3, 4.99, 45.23], [1.3, 7.1, 44.72], [2.38, 3.93, 43.76], [2.38, 6.05, 42.86], [2.38, 3.93, 42.03], [1.3, 7.1, 41.18], [1.3, 4.99, 40.32], [3.46, 4.99, 39.46], [2.38, 3.93, 38.52], [2.38, 6.05, 37.86], [2.38, 3.93, 36.21], [2.38, 6.05, 35.55], [1.3, 4.99, 34.62], [3.46, 4.99, 33.75], [1.3, 4.99, 32.89], [2.38, 6.04, 32.04], [0.23, 6.03, 31.18], [2.4, 6.02, 30.29], [1.34, 4.95, 29.39], [1.36, 7.13, 28.72], [3.46, 2.88, 45.23], [3.46, 4.99, 44.72], [0.22, 1.82, 43.76], [0.22, 3.93, 42.86], [0.22, 1.82, 42.03], [3.46, 4.99, 41.18], [3.46, 2.87, 40.32], [1.3, 2.87, 39.46], [0.22, 1.82, 38.52], [0.21, 3.93, 37.86], [0.22, 1.82, 36.21], [0.22, 3.93, 35.55], [3.46, 2.87, 34.62], [1.3, 2.87, 33.75], [3.47, 2.88, 32.91], [0.23, 3.93, 32.05], [2.4, 3.92, 31.19], [0.24, 3.91, 30.3], [3.49, 2.85, 29.39], [3.53, 4.96, 28.76], [1.3, 9.22, 45.23], [1.3, 11.33, 44.72], [2.38, 8.16, 43.76], [2.38, 10.28, 42.86], [2.38, 8.16, 42.03], [1.3, 11.33, 41.18], [1.3, 9.22, 40.32], [3.46, 9.22, 39.46], [2.38, 8.16, 38.52], [2.38, 10.28, 37.86], [2.38, 8.16, 36.21], [2.38, 10.28, 35.55], [1.3, 9.22, 34.62], [3.46, 9.22, 33.75], [1.29, 9.22, 32.89], [2.36, 10.28, 32.05], [0.18, 10.28, 31.2], [2.33, 10.29, 30.31], [1.23, 9.23, 29.43], [1.19, 11.33, 28.78], [3.46, 7.11, 45.23], [3.46, 9.22, 44.72], [0.22, 6.05, 43.76], [0.22, 8.16, 42.86], [0.22, 6.05, 42.03], [3.46, 9.22, 41.18], [3.46, 7.1, 40.32], [1.3, 7.1, 39.46], [0.22, 6.05, 38.52], [0.21, 8.16, 37.86], [0.22, 6.05, 36.21], [0.22, 8.16, 35.55], [3.46, 7.1, 34.62], [1.3, 7.1, 33.75], [3.46, 7.1, 32.89], [0.21, 8.15, 32.04], [2.37, 8.15, 31.19], [0.21, 8.14, 30.31], [3.5, 7.06, 29.4], [3.35, 9.16, 28.78], [1.3, 13.45, 45.23], [1.3, 15.56, 44.72], [2.38, 12.39, 43.76], [2.38, 14.51, 42.86], [2.38, 12.39, 42.03], [1.3, 15.56, 41.18], [1.3, 13.45, 40.32], [3.46, 13.45, 39.46], [2.38, 12.39, 38.52], [2.38, 14.5, 37.86], [2.38, 12.39, 36.21], [2.38, 14.51, 35.55], [1.3, 13.45, 34.62], [3.46, 13.45, 33.75], [1.29, 13.45, 32.9], [2.37, 14.51, 32.05], [0.21, 14.51, 31.19], [2.37, 14.51, 30.33], [1.24, 13.45, 29.4], [1.35, 15.57, 28.78], [3.46, 11.34, 45.23], [3.46, 13.45, 44.72], [0.22, 10.28, 43.76], [0.22, 12.39, 42.86], [0.22, 10.28, 42.03], [3.46, 13.45, 41.18], [3.46, 11.33, 40.32], [1.3, 11.33, 39.46], [0.22, 10.28, 38.52], [0.21, 12.39, 37.86], [0.22, 10.28, 36.21], [0.22, 12.39, 35.55], [3.46, 11.33, 34.62], [1.3, 11.33, 33.75], [3.45, 11.34, 32.9], [0.2, 12.39, 32.04], [2.35, 12.4, 31.19], [0.16, 12.4, 30.3], [3.38, 11.34, 29.39], [3.37, 13.51, 28.75], [3.46, 15.56, 45.23], [3.46, 17.68, 44.72], [0.22, 14.51, 43.76], [0.22, 16.62, 42.86], [0.22, 14.5, 42.03], [3.46, 17.68, 41.18], [3.46, 15.56, 40.32], [1.3, 15.56, 39.46], [0.22, 14.5, 38.52], [0.21, 16.62, 37.86], [0.22, 14.5, 36.21], [0.22, 16.62, 35.55], [3.46, 15.56, 34.62], [1.3, 15.56, 33.75], [3.46, 15.56, 32.9], [0.22, 16.63, 32.05], [2.39, 16.63, 31.2], [0.24, 16.65, 30.32], [3.49, 15.59, 29.45], [3.52, 17.7, 28.78]], "relaxed_positions_A": [[2.17, 6.54, 7.45], [2.16, 4.15, 6.61], [0.0, 3.52, 7.96], [0.0, 0.8, 8.08], [0.0, 7.0, 10.6], [4.33, 4.35, 10.51], [2.16, 3.52, 11.79], [2.16, 0.87, 11.79], [2.16, 7.05, 14.29], [2.16, 4.39, 14.29], [0.0, 3.52, 15.54], [0.0, 0.87, 15.54], [4.33, 7.05, 18.04], [4.33, 4.39, 18.04], [2.16, 3.52, 19.29], [2.16, 0.87, 19.29], [2.16, 7.05, 21.78], [2.16, 4.39, 21.78], [-0.01, 3.7, 23.19], [4.32, 0.96, 22.99], [0.16, 7.15, 25.84], [3.78, 3.63, 25.82], [1.6, 4.99, 26.7], [1.51, 0.71, 27.06], [2.17, 13.58, 7.45], [2.16, 11.2, 6.61], [0.0, 10.57, 7.96], [0.0, 7.85, 8.08], [0.0, 14.05, 10.6], [4.33, 11.4, 10.51], [2.16, 10.57, 11.79], [2.16, 7.92, 11.79], [2.16, 14.1, 14.29], [2.16, 11.44, 14.29], [0.0, 10.57, 15.54], [0.0, 7.92, 15.54], [4.33, 14.1, 18.04], [4.33, 11.44, 18.04], [2.16, 10.57, 19.29], [2.16, 7.92, 19.29], [2.16, 14.1, 21.78], [2.16, 11.44, 21.78], [4.31, 10.4, 22.96], [0.01, 7.77, 23.16], [0.42, 14.0, 25.3], [0.93, 11.45, 25.24], [3.2, 11.42, 26.81], [2.48, 8.63, 26.6], [2.17, 20.63, 7.45], [2.16, 18.25, 6.61], [0.0, 17.62, 7.96], [0.0, 14.9, 8.08], [0.0, 21.1, 10.6], [4.33, 18.45, 10.51], [2.16, 17.62, 11.79], [2.16, 14.97, 11.79], [2.16, 21.14, 14.29], [2.16, 18.49, 14.29], [0.0, 17.62, 15.54], [0.0, 14.97, 15.54], [4.33, 21.14, 18.04], [4.33, 18.49, 18.04], [2.16, 17.62, 19.29], [2.16, 14.97, 19.29], [2.16, 21.14, 21.78], [2.16, 18.49, 21.78], [0.0, 17.7, 23.08], [0.01, 15.05, 22.95], [3.63, 21.3, 25.36], [3.65, 18.6, 25.5], [1.43, 17.62, 26.78], [2.51, 14.86, 26.61], [1.31, 17.7, 45.23], [1.31, 19.81, 44.72], [2.39, 16.64, 43.76], [2.39, 18.75, 42.86], [2.39, 16.64, 42.03], [1.3, 19.81, 41.18], [1.3, 17.69, 40.32], [3.47, 17.7, 39.46], [2.39, 16.64, 38.52], [2.39, 18.75, 37.86], [2.39, 16.64, 36.21], [2.39, 18.75, 35.55], [1.31, 17.7, 34.62], [3.47, 17.7, 33.75], [1.31, 17.7, 32.9], [2.39, 18.75, 32.04], [0.23, 18.76, 31.19], [2.41, 18.77, 30.3], [1.34, 17.72, 29.39], [1.33, 19.87, 28.79], [1.31, 0.78, 45.23], [1.31, 2.89, 44.72], [2.39, 20.87, 43.76], [2.39, 1.84, 42.86], [2.39, 20.87, 42.03], [1.3, 2.89, 41.18], [1.3, 0.78, 40.32], [3.47, 0.78, 39.46], [2.39, 20.87, 38.52], [2.39, 1.84, 37.86], [2.39, 20.87, 36.21], [2.39, 1.84, 35.55], [1.31, 0.78, 34.62], [3.47, 0.78, 33.75], [1.31, 0.78, 32.9], [2.4, 1.84, 32.05], [0.23, 1.84, 31.2], [2.42, 1.83, 30.31], [1.32, 0.77, 29.56], [1.3, 2.8, 28.75], [3.47, 19.81, 45.23], [3.47, 0.78, 44.72], [0.22, 18.75, 43.76], [0.22, 20.87, 42.86], [0.22, 18.75, 42.03], [3.47, 0.78, 41.18], [3.47, 19.81, 40.32], [1.3, 19.81, 39.46], [0.22, 18.75, 38.52], [0.22, 20.87, 37.86], [0.22, 18.75, 36.21], [0.22, 20.87, 35.55], [3.47, 19.81, 34.62], [1.31, 19.81, 33.75], [3.47, 19.81, 32.9], [0.23, 20.86, 32.06], [2.41, 20.86, 31.21], [0.23, 20.85, 30.33], [3.5, 19.82, 29.38], [3.51, 0.76, 28.74], [1.31, 5.01, 45.23], [1.31, 7.12, 44.72], [2.39, 3.95, 43.76], [2.39, 6.07, 42.86], [2.39, 3.95, 42.03], [1.3, 7.12, 41.18], [1.3, 5.01, 40.32], [3.47, 5.01, 39.46], [2.39, 3.95, 38.52], [2.39, 6.07, 37.86], [2.39, 3.95, 36.21], [2.39, 6.07, 35.55], [1.31, 5.01, 34.62], [3.47, 5.01, 33.75], [1.31, 5.01, 32.88], [2.39, 6.06, 32.01], [0.23, 6.05, 31.15], [2.4, 6.04, 30.24], [1.36, 4.96, 29.34], [1.36, 7.13, 28.65], [3.47, 2.9, 45.23], [3.47, 5.01, 44.72], [0.22, 1.84, 43.76], [0.22, 3.95, 42.86], [0.22, 1.84, 42.03], [3.47, 5.01, 41.18], [3.47, 2.89, 40.32], [1.3, 2.89, 39.46], [0.22, 1.84, 38.52], [0.22, 3.95, 37.86], [0.22, 1.84, 36.21], [0.22, 3.95, 35.55], [3.47, 2.89, 34.62], [1.31, 2.89, 33.75], [3.48, 2.9, 32.89], [0.23, 3.95, 32.02], [2.41, 3.94, 31.16], [0.24, 3.93, 30.27], [3.48, 2.87, 29.37], [3.54, 4.97, 28.72], [1.31, 9.24, 45.23], [1.31, 11.35, 44.72], [2.39, 8.18, 43.76], [2.39, 10.29, 42.86], [2.39, 8.18, 42.03], [1.3, 11.35, 41.18], [1.3, 9.24, 40.32], [3.47, 9.24, 39.46], [2.39, 8.18, 38.52], [2.39, 10.29, 37.86], [2.39, 8.18, 36.21], [2.39, 10.29, 35.55], [1.31, 9.24, 34.62], [3.47, 9.24, 33.75], [1.3, 9.23, 32.89], [2.37, 10.29, 32.03], [0.2, 10.3, 31.19], [2.34, 10.31, 30.29], [1.23, 9.26, 29.4], [1.21, 11.36, 28.77], [3.47, 7.12, 45.23], [3.47, 9.24, 44.72], [0.22, 6.07, 43.76], [0.22, 8.18, 42.86], [0.22, 6.06, 42.03], [3.47, 9.24, 41.18], [3.47, 7.12, 40.32], [1.3, 7.12, 39.46], [0.22, 6.06, 38.52], [0.22, 8.18, 37.86], [0.22, 6.06, 36.21], [0.22, 8.18, 35.55], [3.47, 7.12, 34.62], [1.31, 7.12, 33.75], [3.47, 7.12, 32.88], [0.22, 8.17, 32.02], [2.39, 8.18, 31.14], [0.23, 8.15, 30.26], [3.51, 7.08, 29.37], [3.39, 9.21, 28.76], [1.31, 13.47, 45.23], [1.31, 15.58, 44.72], [2.39, 12.41, 43.76], [2.39, 14.52, 42.86], [2.39, 12.41, 42.03], [1.3, 15.58, 41.18], [1.3, 13.47, 40.32], [3.47, 13.47, 39.46], [2.39, 12.41, 38.52], [2.39, 14.52, 37.86], [2.39, 12.41, 36.21], [2.39, 14.52, 35.55], [1.31, 13.47, 34.62], [3.47, 13.47, 33.75], [1.3, 13.47, 32.89], [2.38, 14.53, 32.03], [0.21, 14.53, 31.19], [2.37, 14.54, 30.29], [1.24, 13.48, 29.39], [1.35, 15.6, 28.74], [3.47, 11.35, 45.23], [3.47, 13.47, 44.72], [0.22, 10.3, 43.76], [0.22, 12.41, 42.86], [0.22, 10.29, 42.03], [3.47, 13.47, 41.18], [3.47, 11.35, 40.32], [1.3, 11.35, 39.46], [0.22, 10.29, 38.52], [0.22, 12.41, 37.86], [0.22, 10.29, 36.21], [0.22, 12.41, 35.55], [3.47, 11.35, 34.62], [1.31, 11.35, 33.75], [3.46, 11.35, 32.89], [0.2, 12.41, 32.04], [2.36, 12.42, 31.18], [0.17, 12.42, 30.29], [3.4, 11.36, 29.4], [3.38, 13.51, 28.73], [3.47, 15.58, 45.23], [3.47, 17.7, 44.72], [0.22, 14.52, 43.76], [0.22, 16.64, 42.86], [0.22, 14.52, 42.03], [3.47, 17.7, 41.18], [3.47, 15.58, 40.32], [1.3, 15.58, 39.46], [0.22, 14.52, 38.52], [0.22, 16.64, 37.86], [0.22, 14.52, 36.21], [0.22, 16.64, 35.55], [3.47, 15.58, 34.62], [1.31, 15.58, 33.75], [3.47, 15.58, 32.89], [0.23, 16.64, 32.04], [2.39, 16.65, 31.19], [0.24, 16.67, 30.3], [3.51, 15.61, 29.42], [3.52, 17.73, 28.77]], "largest_force_eV_per_A": 0.056}, "notes_on_the_results": {"warnings": ["The Fermi level has reached r²SCAN's own conduction band, whose carriers hold it back, so the barriers are less sure. The edges are read just behind the relaxed atoms.", "A negative barrier's size isn't reliable, since the edges were corrected after the charge had settled, and the k-mesh misses the band's extremum. It means that there is little or no barrier, and that the other is about the gap.", "The joined cell has rearranged, moving an atom of Cd in CdSe by 1.6 Å, and another search could end elsewhere."]}, "run_times": ["structure search with the learned potential PET-MAD and D3 (272 atoms): 380 s on 16 vCPUs (Intel Xeon).", "r²SCAN+rVV10 potentials and edges of a bulk crystal in our DFT code (4 atoms): 6 s on 16 vCPUs (AMD EPYC).", "HSE06 band edges of a bulk crystal in our DFT code (4 atoms): 26 s on 16 vCPUs (Intel Xeon).", "r²SCAN+rVV10 relaxation of a slab in our DFT code, 3 runs (72 to 272 atoms): 91 to 3,857 s each on 16 vCPUs (Intel Xeon).", "r²SCAN+rVV10 single point of a slab in our DFT code (272 atoms): 715 s on 60 vCPUs (Intel Xeon).", "r²SCAN+rVV10 single point of a slab in our DFT code, 2 runs (72 to 200 atoms): 231 to 413 s each on 16 vCPUs (Intel Xeon)."]}